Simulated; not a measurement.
{"material": "Fm-3m Pd(100) on I-42m Cu₂ZnGeS₄(001)", "family": "metals on semiconductors and insulators", "design": {"substrate": "Cu2ZnGeS4", "film": "Pd", "fit": 1}, "method": "One abrupt interface between two stoichiometric slabs in vacuum, at 0 K, with the film strained to the substrate. Indices are on the axes of each space group's standard setting. Each crystal was relaxed beforehand in r²SCAN+rVV10 in VASP. The learned potential PET-MAD ranked its faces and endings, and with D3 chose the arrangement, and but for magnetic metals and some other magnets set the film's thinning and inner displacements and each slab's far face, which DFT holds as they are. r²SCAN+rVV10 in our DFT code (PAW, 480 eV, dipole correction) relaxed up to 6 Å on each side of the interface, and the same atoms of each slab alone, for up to three pairs of endings. The values are those of the pair with the highest work of separation less the cost of its two cuts, which is the potential's less what the bare slabs gain in DFT. Band edges are those of the unstrained bulk crystals in HSE06, plus any spin–orbit shift from r²SCAN in VASP, lined up by the atoms' potentials in each slab's middle, and followed to the interface along any field there.", "check_against_measurements": {"summary": "The barriers were compared with published measurements on 249 pairs, whatever face was measured and with a pair's two barriers related by its measured gap, and were 0.45 eV off for electrons and 0.53 for holes (root mean square), with the largest misses on wide gaps. Their differences between two substrates under one metal beat predicting none, though for electrons only narrowly without the gaps of over 5 eV, but those between two metals on one substrate didn't: they were 0.44 eV off against 0.38, though 70% of those measured at 0.2 eV or more had the right sign. The works were compared with those of 62 pairs, mostly from liquid drops on ceramics or glass and then raised by 28% (the median by which the solid metals' calculated surface energies exceed their liquids' measured surface tensions), and were 0.76 J/m² too high on average, most of all on nitrides, SiC and diamond, and their differences were worse than predicting none (1.04 against 0.54 J/m²). The dipole is unchecked. Where two metals' barriers were calculated to differ by 0.65 eV or more, the measured difference was typically a third of that, so a ranking of metals is the calculation's, and may not hold in real contacts. The 25 electron barriers that were calculated at 0.6 eV or less, with 1.5 eV or more for holes, were 0.5 eV too low on average. About a fifth of the library was added after this comparison: most of its magnets, ordered alloys and semimetals, every crystal of over 24 atoms, and those with Pr, Nd or a noble gas. Eleven electron barriers with those metals, seven of them Cr's, were then 0.77 eV off, or 0.43 without Cr on BN, which was 2.2 eV too low. Three more were stopped unfinished.", "properties": {"electron barrier": {"bar": "missed, with an error in a change of substrate of 0.63 eV, against a bar of 0.40 and 1.31 for predicting no change", "least_change_taken_as_resolved": "0.65 eV"}, "hole barrier": {"bar": "missed, with an error in a change of substrate of 0.80 eV, against a bar of 0.40 and 1.71 for predicting no change", "least_change_taken_as_resolved": "0.8 eV"}}, "failed": {"a barrier's change between two metals on one substrate": "an error of 0.44 eV, against a bar of 0.40 and 0.38 for predicting no change", "work of separation": "an error in a change of 1.04 J/m², against a bar of 0.45 and 0.54 for predicting no change"}}, "warnings": ["Nothing tests how far the two crystals would react in time, or whether this interface could be grown. Other faces, endings or oxygen contents can give very different values."], "caution": "Some of these results are doubtful; see the notes after them.", "substrate": {"formula": "Cu2ZnGeS4", "space_group": "I-42m", "lattice_lengths_A": [5.262, 5.262, 10.58], "face": "(001)", "cells_in_the_ending": 1, "outer_planes_before_relaxing": "Cu, S₂ at 1.3 Å, ZnGe at 2.6 Å (the cut goes through a plane of Cu₂, and leaves it partly filled, with Cu)", "on_the_relaxed_bare_face": "each element's outermost atom lies at a depth of 0.0 Å for Cu, 0.3 Å for S, 1.6 Å for Zn and 1.7 Å for Ge", "hse06_gap_eV": 1.66, "r2scan_rvv10_gap_without_spin_orbit_coupling_eV": 0.8, "spin_orbit_coupling_included": true, "bare_ionisation_energy_eV": 5.42, "bare_electron_affinity_eV": 3.75}, "film": {"formula": "Pd", "space_group": "Fm-3m", "lattice_lengths_A": [3.897, 3.897, 3.897], "face": "(100)", "cells_in_the_ending": 1, "outer_planes_before_relaxing": "Pd, Pd at 1.9 Å", "note": "The lattice lengths are the unstrained crystal's, and the bare levels the strained film's.", "bare_work_function_eV": 5.24}, "fit": "4 cells of Pd(100) on 1 of Cu₂ZnGeS₄(001), with [01-1] along [100], in 27.7 Å² and 64 atoms; the film is strained by −4.5% and −4.5% in the plane and +6.4% along its normal", "values": {"electron_barrier_eV": 0.7, "hole_barrier_eV": 0.96, "work_of_separation_J_per_m2": 1.69, "shortest_distance_across_A": 2.36, "interface_dipole_eV": 0.78}, "standard_errors": {}, "definitions": {"electron_barrier_eV": "The substrate's conduction edge less the Fermi level.", "hole_barrier_eV": "The Fermi level less the substrate's valence edge.", "work_of_separation_J_per_m2": "The energy to part the interface into two relaxed slabs, with the film still strained.", "shortest_distance_across_A": "The shortest distance between an atom of the substrate and one of the film.", "interface_dipole_eV": "How far joining raises the film's levels against the substrate's, from where a common vacuum level puts them."}, "search": ["the learned potential PET-MAD, with D3's dispersion, relaxed 32 placings, and has a work of separation of 1.73 J/m² for this one", "Cu₂ZnGeS₄ ends, before relaxing and in one cell of its face, in Cu, S₂ at 1.3 Å, ZnGe at 2.6 Å (the cut goes through a plane of Cu₂, and leaves it partly filled, with Cu)"], "other_endings": [], "bonding": "shortest distance across 2.36 Å (Pd–S, the film's atom first); contacts within 1.17 times their covalent radii and 0.7 Å of both atoms' shortest: Pd–S 7.2 per nm² at 2.36 Å, Pd–Cu 14.4 per nm² at 2.61–2.62 Å", "structure": {"cell_A": [[5.262, 0.0, 0.0], [0.0, 5.262, 0.0], [0.0, 0.0, 50.4]], "symbols": "Cu S S Zn Ge S S Cu Cu S S Zn Ge S S Cu Cu S S Zn Ge S S Cu Cu S S Zn Ge S S Cu Cu S S Zn Ge S S Cu Pd Pd Pd Pd Pd Pd Pd Pd Pd Pd Pd Pd Pd Pd Pd Pd Pd Pd Pd Pd Pd Pd Pd Pd", "substrate_atoms": 40, "positions_from_the_learned_potential_A": [[2.62, 0.0, 6.76], [1.22, 1.54, 7.01], [4.03, 3.74, 7.01], [5.26, 0.0, 8.35], [2.63, 2.63, 8.39], [1.36, 3.93, 9.74], [3.9, 1.35, 9.74], [0.0, 2.63, 11.02], [2.63, 0.0, 11.05], [3.99, 3.99, 12.34], [1.28, 1.28, 12.34], [2.63, 2.63, 13.69], [0.0, 0.0, 13.69], [3.99, 1.28, 15.03], [1.28, 3.99, 15.03], [2.63, 0.0, 16.33], [0.0, 2.63, 16.33], [1.36, 1.36, 17.63], [3.91, 3.91, 17.63], [0.0, 0.0, 18.98], [2.63, 2.63, 18.98], [1.36, 3.91, 20.32], [3.91, 1.36, 20.32], [0.0, 2.63, 21.62], [2.63, 0.0, 21.62], [3.99, 3.99, 22.92], [1.28, 1.28, 22.92], [2.63, 2.63, 24.27], [0.0, 0.0, 24.27], [3.99, 1.28, 25.61], [1.28, 3.99, 25.61], [2.64, 5.26, 26.89], [0.0, 2.63, 26.93], [1.37, 1.33, 28.21], [3.9, 3.92, 28.21], [0.0, 5.26, 29.56], [2.63, 2.62, 29.57], [1.18, 3.74, 30.92], [4.09, 1.51, 30.92], [2.62, 5.26, 31.45], [5.25, 2.63, 43.64], [3.93, 3.94, 41.59], [5.25, 2.63, 39.52], [3.93, 3.95, 37.46], [5.25, 2.63, 35.39], [3.95, 4.01, 33.37], [2.62, 2.63, 43.64], [1.3, 3.94, 41.59], [2.62, 2.63, 39.52], [1.3, 3.94, 37.47], [2.62, 2.63, 35.4], [1.31, 3.85, 33.27], [5.25, 5.26, 43.64], [3.93, 1.31, 41.59], [5.25, 5.26, 39.52], [3.94, 1.32, 37.47], [5.25, 5.26, 35.4], [3.94, 1.4, 33.27], [2.62, 5.26, 43.64], [1.3, 1.31, 41.59], [2.62, 5.26, 39.52], [1.31, 1.31, 37.46], [2.62, 5.26, 35.4], [1.29, 1.24, 33.37]], "relaxed_positions_A": [[2.62, 0.0, 6.76], [1.22, 1.54, 7.01], [4.03, 3.74, 7.01], [5.26, 0.0, 8.35], [2.63, 2.63, 8.39], [1.36, 3.93, 9.74], [3.9, 1.35, 9.74], [0.0, 2.63, 11.02], [2.63, 0.0, 11.05], [3.99, 3.99, 12.34], [1.28, 1.28, 12.34], [2.63, 2.63, 13.69], [0.0, 0.0, 13.69], [3.99, 1.28, 15.03], [1.28, 3.99, 15.03], [2.63, 0.0, 16.33], [0.0, 2.63, 16.33], [1.36, 1.36, 17.63], [3.91, 3.91, 17.63], [0.0, 0.0, 18.98], [2.63, 2.63, 18.98], [1.36, 3.91, 20.32], [3.91, 1.36, 20.32], [0.0, 2.63, 21.62], [2.63, 0.0, 21.62], [3.99, 3.99, 22.92], [1.28, 1.28, 22.92], [2.63, 2.63, 24.27], [0.0, 0.0, 24.27], [3.99, 1.28, 25.61], [1.28, 3.99, 25.61], [2.63, 5.26, 26.9], [0.0, 2.63, 26.92], [1.36, 1.34, 28.2], [3.9, 3.92, 28.2], [0.0, 5.26, 29.56], [2.63, 2.63, 29.57], [1.18, 3.75, 30.93], [4.08, 1.51, 30.93], [2.63, 5.26, 31.52], [5.26, 2.62, 43.7], [3.94, 3.94, 41.65], [5.26, 2.63, 39.58], [3.94, 3.95, 37.49], [5.26, 2.63, 35.42], [3.93, 3.98, 33.4], [2.62, 2.62, 43.7], [1.31, 3.94, 41.65], [2.63, 2.63, 39.58], [1.31, 3.94, 37.52], [2.63, 2.63, 35.42], [1.28, 3.88, 33.28], [5.26, 5.25, 43.7], [3.94, 1.31, 41.65], [5.26, 5.26, 39.58], [3.94, 1.32, 37.52], [5.26, 5.26, 35.42], [3.98, 1.37, 33.28], [2.62, 5.25, 43.7], [1.31, 1.31, 41.65], [2.63, 5.26, 39.58], [1.31, 1.31, 37.49], [2.63, 5.26, 35.42], [1.32, 1.27, 33.39]], "largest_force_eV_per_A": 0.024}, "notes_on_the_results": {"known_limit": "Against measurements of liquid metals on crystals with a gap, this method's works of separation did worse than predicting no change. They are those of ideal, clean faces, and can be many times the measured ones, above all on diamond, SiC and nitrides. Our DFT code often warns that a k-mesh, which is shifted off Γ, lacks the crystal's symmetry. For 107 bulk crystals with that warning, the HSE06 gaps were within 0.1 eV of VASP's. Its effect on the slabs is untested. ", "warnings": ["Cu₂ZnGeS₄'s bare levels, and so the dipole, are those of its partly filled plane, and may be far from a real surface's. So may the line-up, where the crystals hardly bond."]}, "run_times": ["structure search with the learned potential PET-MAD and D3 (64 atoms): 123 s on 16 vCPUs (Intel Xeon).", "r²SCAN+rVV10 potentials and edges of a bulk crystal in our DFT code (8 atoms): 7 s on 16 vCPUs (AMD EPYC).", "HSE06 band edges of a bulk crystal in our DFT code (8 atoms): 18 s on 16 vCPUs (AMD EPYC).", "r²SCAN+rVV10 relaxation of a slab in our DFT code, 3 runs (24 to 64 atoms): 34 to 531 s each on 16 vCPUs (Intel Xeon).", "r²SCAN+rVV10 single point of a slab in our DFT code, 3 runs (24 to 64 atoms): 30 to 256 s each on 16 vCPUs (Intel Xeon)."]}